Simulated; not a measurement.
{"series": "The 180° wall on (010), with the tetragonal pattern kept and the polar layers in register, moving so that each oxygen stays within its own tetrahedron of cations, with H in place of O, with a charge of +1, at (0.25, 0.75, 0.25) of the non-polar parent's cell, in a supercell of 216 sites", "what_changes": "the crystal", "about": "These values are gathered from the members' own records, and the series may have further members that aren't given here. A pair of members is compared in the methods that have both. The methods disagree on it if two put it in opposite orders, each by more than any stated margin, and it's otherwise too close to tell if one is within that margin. Signs are counted likewise. A percentage is null where the mean size is within the margin. Agreement between methods doesn't show that they're right.", "quantities": [{"quantity": "the defect's binding energy to the wall, in eV", "methods_and_checks": ["Plane-wave PAW DFT at 0 K in the DFT code. The structures are r²SCAN+rVV10's, and the other methods are single points on those, scaled to their own lattices. No measured binding energy was found. In cells of 1.5 to 2.25 times the area, those of 54 cases in wurtzites changed on average by 7% of their mean size (one more took another form), three in PbTiO₃ by 27% and nine in HfO₂ by 23%."], "members": [{"member": "HfO₂", "r²SCAN+rVV10": 0.045, "r²SCAN": 0.045, "PBEsol": 0.041, "LDA": 0.037, "HSE06": 0.046}, {"member": "Hf₀.₅Zr₀.₅O₂ (ordered, in planes that alternate along c)", "r²SCAN+rVV10": 0.064, "r²SCAN": 0.055, "PBEsol": 0.051, "LDA": 0.064, "HSE06": 0.045}], "agreement": {"margin": 0.02, "all methods": {"on_each_member's_sign": {"agree": 2, "disagree": 0}, "on_each_pair's_order": {"agree": 0, "disagree": 0, "too_close_to_tell": 1}}, "r²SCAN against r²SCAN+rVV10": {"on_each_member's_sign": {"agree": 2, "disagree": 0}, "on_each_pair's_order": {"agree": 0, "disagree": 0, "too_close_to_tell": 1}, "mean_difference": -0.0045, "mean_absolute_difference_as_percent_of_the_mean_size": 8.3, "mean_absolute_difference_in_changes_between_members_as_percent_of_their_mean_size": null}, "PBEsol against r²SCAN+rVV10": {"on_each_member's_sign": {"agree": 2, "disagree": 0}, "on_each_pair's_order": {"agree": 0, "disagree": 0, "too_close_to_tell": 1}, "mean_difference": -0.0085, "mean_absolute_difference_as_percent_of_the_mean_size": 15.6, "mean_absolute_difference_in_changes_between_members_as_percent_of_their_mean_size": null}, "LDA against r²SCAN+rVV10": {"on_each_member's_sign": {"agree": 2, "disagree": 0}, "on_each_pair's_order": {"agree": 0, "disagree": 0, "too_close_to_tell": 1}, "mean_difference": -0.004, "mean_absolute_difference_as_percent_of_the_mean_size": 7.3, "mean_absolute_difference_in_changes_between_members_as_percent_of_their_mean_size": null}, "HSE06 against r²SCAN+rVV10": {"on_each_member's_sign": {"agree": 2, "disagree": 0}, "on_each_pair's_order": {"agree": 0, "disagree": 0, "too_close_to_tell": 1}, "mean_difference": -0.009, "mean_absolute_difference_as_percent_of_the_mean_size": 18.3, "mean_absolute_difference_in_changes_between_members_as_percent_of_their_mean_size": null}}}, {"quantity": "the barrier of the step through the defect, as the mean of its two directions, less the clean wall's, in eV", "methods_and_checks": ["Plane-wave PAW DFT at 0 K in the DFT code. The structures are r²SCAN+rVV10's, and the other methods are single points on those, scaled to their own lattices. These barriers are for a periodic cell, and none has been checked against a measurement. In AlN eight defects' effects on one changed by 100% of their mean size, on average, in a cell of twice the area."], "members": [{"member": "HfO₂", "note": "Switching carries the defect along, and a wall that leaves it behind wasn't calculated. The LDA's value may leave out a well halfway through the step.", "r²SCAN+rVV10": -0.147, "r²SCAN": -0.137, "PBEsol": -0.116, "LDA": -0.112, "HSE06": -0.118}, {"member": "Hf₀.₅Zr₀.₅O₂ (ordered, in planes that alternate along c)", "note": "Switching carries the defect along, and a wall that leaves it behind wasn't calculated. The LDA's value may leave out a well halfway through the step.", "r²SCAN+rVV10": -0.074, "r²SCAN": -0.083, "PBEsol": -0.061, "LDA": -0.027, "HSE06": -0.083}], "agreement": {"margin": 0.02, "all methods": {"on_each_member's_sign": {"agree": 2, "disagree": 0}, "on_each_pair's_order": {"agree": 1, "disagree": 0}}, "r²SCAN against r²SCAN+rVV10": {"on_each_member's_sign": {"agree": 2, "disagree": 0}, "on_each_pair's_order": {"agree": 1, "disagree": 0}, "mean_difference": 0.0005, "mean_absolute_difference_as_percent_of_the_mean_size": 8.6, "mean_absolute_difference_in_changes_between_members_as_percent_of_their_mean_size": 26.0}, "PBEsol against r²SCAN+rVV10": {"on_each_member's_sign": {"agree": 2, "disagree": 0}, "on_each_pair's_order": {"agree": 1, "disagree": 0}, "mean_difference": 0.022, "mean_absolute_difference_as_percent_of_the_mean_size": 19.9, "mean_absolute_difference_in_changes_between_members_as_percent_of_their_mean_size": 24.7}, "LDA against r²SCAN+rVV10": {"on_each_member's_sign": {"agree": 2, "disagree": 0}, "on_each_pair's_order": {"agree": 1, "disagree": 0}, "mean_difference": 0.041, "mean_absolute_difference_as_percent_of_the_mean_size": 37.1, "mean_absolute_difference_in_changes_between_members_as_percent_of_their_mean_size": 16.4}, "HSE06 against r²SCAN+rVV10": {"on_each_member's_sign": {"agree": 2, "disagree": 0}, "on_each_pair's_order": {"agree": 1, "disagree": 0}, "mean_difference": 0.01, "mean_absolute_difference_as_percent_of_the_mean_size": 17.2, "mean_absolute_difference_in_changes_between_members_as_percent_of_their_mean_size": 52.1}}}, {"quantity": "the highest climb to pass the defect, in the harder direction, less the clean wall's barrier, in eV", "methods_and_checks": ["Plane-wave PAW DFT at 0 K in the DFT code. The structures are r²SCAN+rVV10's, and the other methods are single points on those, scaled to their own lattices. These barriers are for a periodic cell, and none has been checked against a measurement. In AlN eight defects' effects on one changed by 100% of their mean size, on average, in a cell of twice the area."], "members": [{"member": "HfO₂", "note": "Switching carries the defect along, and a wall that leaves it behind wasn't calculated. The LDA's value may leave out a well halfway through the step.", "r²SCAN+rVV10": 0.052, "r²SCAN": 0.051, "PBEsol": 0.048, "LDA": 0.064, "HSE06": 0.052}, {"member": "Hf₀.₅Zr₀.₅O₂ (ordered, in planes that alternate along c)", "note": "Switching carries the defect along, and a wall that leaves it behind wasn't calculated. The LDA's value may leave out a well halfway through the step.", "r²SCAN+rVV10": 0.09, "r²SCAN": 0.073, "PBEsol": 0.076, "LDA": 0.108, "HSE06": 0.059}], "agreement": {"margin": 0.02, "all methods": {"on_each_member's_sign": {"agree": 2, "disagree": 0}, "on_each_pair's_order": {"agree": 0, "disagree": 0, "too_close_to_tell": 1}}, "r²SCAN against r²SCAN+rVV10": {"on_each_member's_sign": {"agree": 2, "disagree": 0}, "on_each_pair's_order": {"agree": 1, "disagree": 0}, "mean_difference": -0.009, "mean_absolute_difference_as_percent_of_the_mean_size": 12.7, "mean_absolute_difference_in_changes_between_members_as_percent_of_their_mean_size": 42.1}, "PBEsol against r²SCAN+rVV10": {"on_each_member's_sign": {"agree": 2, "disagree": 0}, "on_each_pair's_order": {"agree": 1, "disagree": 0}, "mean_difference": -0.009, "mean_absolute_difference_as_percent_of_the_mean_size": 12.7, "mean_absolute_difference_in_changes_between_members_as_percent_of_their_mean_size": 26.3}, "LDA against r²SCAN+rVV10": {"on_each_member's_sign": {"agree": 2, "disagree": 0}, "on_each_pair's_order": {"agree": 1, "disagree": 0}, "mean_difference": 0.015, "mean_absolute_difference_as_percent_of_the_mean_size": 21.1, "mean_absolute_difference_in_changes_between_members_as_percent_of_their_mean_size": 15.8}, "HSE06 against r²SCAN+rVV10": {"on_each_member's_sign": {"agree": 2, "disagree": 0}, "on_each_pair's_order": {"agree": 0, "disagree": 0, "too_close_to_tell": 1}, "mean_difference": -0.0155, "mean_absolute_difference_as_percent_of_the_mean_size": 21.8, "mean_absolute_difference_in_changes_between_members_as_percent_of_their_mean_size": 81.6}}}]}